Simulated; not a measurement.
{"series": "Substitutional Fe at the 1/2⟨111⟩ 71° mixed dislocation in bcc elements", "what_changes": "the host", "about": "These values are gathered from the members' own records, and the series may have further members that aren't given here. A pair of members is compared in the methods that have both. The methods disagree on it if two put it in opposite orders, each by more than any stated margin, and it's otherwise too close to tell if one is within that margin. Signs are counted likewise. A percentage is null where the mean size is within the margin. Agreement between methods doesn't show that they're right.", "quantities": [{"quantity": "the binding energy at the best place found, in eV (positive for attraction)", "methods_and_checks": ["Plane-wave PAW DFT, on periodic arrays of dislocations 1 to 4 nm apart. PBEsol relaxed the structures, or RPBE those of Fe, Co and Ni, and the other methods are single points. This kind of calculation narrowly missed its check against measurements. r²SCAN gave 9 of 13 bindings within a factor of 1.5 (median error 18%), while H in Al, N in Fe, O in Ta and Ag in Al were 36 to 70% too weak. Differences between like cases had 13 of 16 signs right, but a median error of 53%, where 50% was allowed. That covers only the hosts Al, Fe, Ni, Cu, Ag, Ta and W."], "members": [{"member": "Nb", "PBEsol": 0.72, "r²SCAN": 0.57, "RPBE": 0.67}, {"member": "Mo", "PBEsol": 1.04, "r²SCAN": 0.73, "RPBE": 0.82}, {"member": "Ta", "PBEsol": 0.94, "r²SCAN": 0.85, "RPBE": 0.89}, {"member": "W", "PBEsol": 1.3, "r²SCAN": 0.99, "RPBE": 1.04}], "agreement": {"margin": 0.03, "all methods": {"on_each_member's_sign": {"agree": 4, "disagree": 0}, "on_each_pair's_order": {"agree": 5, "disagree": 1}}, "r²SCAN against PBEsol": {"on_each_member's_sign": {"agree": 4, "disagree": 0}, "on_each_pair's_order": {"agree": 5, "disagree": 1}, "mean_difference": -0.215, "mean_absolute_difference_as_percent_of_the_mean_size": 21.5, "mean_absolute_difference_in_changes_between_members_as_percent_of_their_mean_size": 44.6}, "RPBE against PBEsol": {"on_each_member's_sign": {"agree": 4, "disagree": 0}, "on_each_pair's_order": {"agree": 5, "disagree": 1}, "mean_difference": -0.145, "mean_absolute_difference_as_percent_of_the_mean_size": 14.5, "mean_absolute_difference_in_changes_between_members_as_percent_of_their_mean_size": 43.5}}}]}